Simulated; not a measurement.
{"property": "local vibrational modes of a defect", "host": "4H-SiC", "formula": "SiC", "defect": "B on a site of C paired with S on a site of C", "symbol": "B_C–S_C", "charge": "+1", "space_group_of_the_host": "P6_3mc", "series": ["Local modes of B on a site of C paired with another defect, in 4H-SiC", "Local modes of B_C–S_C in 4H-SiC, by charge", "Local modes of B_C–S_C(+1) across hosts"], "method": "Every value is calculated by DFT, and not measured, in the plane-wave PAW program VASP 6.6.1, and is in the meta-GGA r²SCAN unless it's under another method's name. The cell has 96 sites, on the lattice of r²SCAN in our DFT code, with one mean-value k-point, a cutoff of 500 eV and the PAW files B_GW, C_GW_new, S_GW and Si. Its charge has a uniform background, and its forces no correction for that. Each run began with a rough one in PBEsol, from neutral atoms, whose mismatch in charge can set off a BRMIX warning there. The form and spin that it starts from were the lowest at this charge in HSE06, in a search of many sites, shapes and spins in our DFT code, on an earlier build, in which this charge is stable for some Fermi levels. That leaves out states whose carrier spreads into the host's bands. Such a search misses a lower form in about 4% of cases. r²SCAN relaxed that start, and moved the light atom (B#1) by ±0.02 Å along three axes. The other force constants began as the perfect supercell's in r²SCAN, with guessed springs for new bonds. Those that a local mode needs were then calculated, by further moves along it, until at least 95% of it lay along calculated moves. That analysis is by our own code. To compare methods, the screened hybrid HSE06 and the GGAs PBEsol and RPBE were each set to relax the defect in that cell, and to move one light atom there along its stiffest axis. All keep that one lattice. Each method's own would change its values. There is no dispersion term, spin–orbit coupling, temperature or zero-point expansion of the lattice.", "lab_check": "For modes of heavier atoms, r²SCAN passed a check against 45 measured lines in semiconductors, with none in an oxide. It found no mode for one. Its harmonic values of the rest were 2.0% off on average and 9% at worst, and its changes between defects in one host were 8% off, with the right sign in 269 of the 270 that were over 3%. HSE06 was about 2% off, and PBEsol and RPBE 3 to 4% too low. Over both H and heavier atoms, 45 isotope shifts were 4.6% off. Most of the measured lines were read in abstracts, reviews and tables, and no mode in a gap of the host's bands was among them.", "known_error": "In 95 defects in oxides, nitrides and other crystals with wide gaps, a cell of about twice this size changed local modes by 0.5% on average and 2.6% at most, but for one that relaxed otherwise. A 2×2×2 k-mesh changed those of about 120 defects by 0.2% on average and 3% at most. Harder PAW files at 950 eV changed 115 defects' modes by 0.5% on average and 7% at most. Moving every atom changed three defects' by at most 0.2%. A mode near a band's edge can count as local in one cell and not in another, and one can be missed if it's weakly localised, above all in a gap, or if it lies mostly on a displaced neighbour. Under 1,000 cm⁻¹ HSE06's values, which come from its forces, are now and then rough. ", "definitions": "A local mode here lies outside the perfect crystal's phonon bands (over 1% above their top, or in a gap and 2.5% clear of them), and has at least 30% of its kinetic energy on the light atoms and their neighbours. The defect's other atoms may have modes of their own, which are given apart, and only where they were calculated and lie over 2% above the bands. The point group is that of the atoms within about 3 Å of the defect, to 0.05 Å. Modes that it makes degenerate are given as one, at their mean, since the cell's shape and its k-points can split them, and can lower the point group too. Wavenumbers are harmonic unless they're called anharmonic, and are for each element's commonest isotope. Whether a mode shows in infrared absorption or Raman scattering isn't calculated. A light atom's force constants and own wavenumbers are with every other atom held, along its three principal axes, and aren't lines of a spectrum. Its quartiles are those of the wavenumbers among which its kinetic energy along that axis is shared once all atoms move. Inside the host's bands these are rough, since they rest mostly on the perfect crystal's force constants, and are no sharp lines. A small v is a vacancy.", "structure_in_r²SCAN": {"shape": "One B lies on a 4-fold site of C, with 4 Si at 1.87 to 1.92 Å. One S lies on a 4-fold site of C, with 4 Si at 2.17 to 2.19 Å. Those two atoms are 3.13 Å apart.", "point_group": "Cs", "atoms_Å": {"B#1": "0.000 0.000 0.000", "Si#2": "-0.001 0.293 -1.845", "Si#3": "-1.576 -0.891 0.608", "Si#4": "1.577 -0.891 0.609", "Si#5": "0.002 1.820 0.609", "S#6": "0.000 -1.772 -2.576"}, "largest_force_left_eV/Å": 0.003}, "electrons_in_r²SCAN": {"net_spin_μB": 0, "least_gap_within_one_spin_at_the_k_point_eV": 2.64, "energies_of_other_net_spins_above_it_unrelaxed_eV": {"2 μB": 2.61}}, "top_of_the_host's_phonon_bands_in_r²SCAN": "956 cm⁻¹, from the force constants of a perfect cell of 160 sites. Those lack the long-range field of the longest longitudinal optical waves, which may lie higher, or in a gap. Without that field a gap among the optical bands can also close, and a mode in it then isn't listed.", "local_modes": "In r²SCAN none was found about B#1, whose motion is shared among the host's own modes, or only weakly localised.", "light_atoms_in_r²SCAN": [{"atom": "B#1", "neighbours_Å": {"Si#2": 1.868, "Si#3": 1.91, "Si#4": 1.91, "Si#5": 1.919}, "principal_axes": [{"axis": "0.01 -0.55 0.84", "force_constant_eV/Å²": 30.2, "own_wavenumber_cm⁻¹": 864, "quartiles_cm⁻¹": [850, 960, 960]}, {"axis": "1.00 0.03 0.02", "force_constant_eV/Å²": 27.1, "own_wavenumber_cm⁻¹": 817, "quartiles_cm⁻¹": [820, 880, 930]}, {"axis": "-0.04 0.84 0.55", "force_constant_eV/Å²": 23.9, "own_wavenumber_cm⁻¹": 769, "quartiles_cm⁻¹": [770, 830, 860]}]}], "own_wavenumber_of_B#1_along_its_stiffest_axis": {"by_method_cm⁻¹": {"r²SCAN": 864, "HSE06": 865, "PBEsol": 846, "RPBE": 854}, "methods'_range_as_%_of_their_mean": 2.2}, "bonds_by_method_Å": {"mean from B#1 to Si#2, Si#3, Si#4 and Si#5": {"r²SCAN": 1.902, "HSE06": 1.904, "PBEsol": 1.904, "RPBE": 1.902}}, "host_crystal": {"primitive_cell_Å": ["3.0779 0.0000 0.0000", "-1.5390 2.6655 0.0000", "0.0000 0.0000 10.0772"], "supercell_matrices": {"96 sites": [[4, 2, 0], [-2, 2, 0], [1, 2, 1]]}}, "run_times": ["r²SCAN relaxation, force constants and local modes, in VASP, in the small cell (96 atoms): 1,182 s on 16 vCPUs (Intel Xeon).", "HSE06 relaxation and displacements, in VASP, in the small cell (96 atoms): 460 s on 32 vCPUs (AMD EPYC).", "PBEsol relaxation and displacements, in VASP, in the small cell (96 atoms): 228 s on 16 vCPUs (Intel Xeon).", "RPBE relaxation and displacements, in VASP, in the small cell (96 atoms): 138 s on 16 vCPUs (Intel Xeon).", "r²SCAN single point at another spin, in VASP, in the small cell (96 atoms): 121 s on 16 vCPUs (AMD EPYC)."]}